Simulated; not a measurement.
{"series": "Reactions of HN(CH3)2, by its H–N(CH3)2, at models of a dielectric's sites", "what_changes": "the site", "about": "These values are gathered from the members' own records, and the series may have further members that aren't given here. A pair of members is compared in the methods that have both. The methods disagree on it if two put it in opposite orders, each by more than any stated margin, and it's otherwise too close to tell if one is within that margin. Signs are counted likewise. A percentage is null where the mean size is within the margin. Agreement between methods doesn't show that they're right.", "quantities": [{"quantity": "the reaction's enthalpy at 298 K, in kJ/mol", "methods_and_checks": ["Single points in def2-TZVPD in PySCF, on ωB97X-D3(BJ) structures (or in a few cases ωB97X-V's) that the learned potential OrbMol-v2 proposed, with harmonic thermal terms. Each is one reaction of free molecules in the gas, which was listed by rule, and the pair may react faster in another way. Against measurements on small molecules, ωB97M-V missed three of our five marks. Its reaction enthalpies are off by 7 kJ/mol on average (8%) in 27 cases with no transition metal, which passed, and by 20 (24%) in 14 with one, which missed. Its 16 rates of abstraction are off threefold on average, which passed. Its 12 other rates are off twentyfold, and their changes between like cases by 106%, which missed. The worst are its only two of transition metals: Ti(NMe2)4 with NH3 is ten million times too slow, for no known reason, and Fe(CO)4 with H2, which changes spin, 20,000 times too fast. Its 20 activation energies are off by 7 kJ/mol (42%), which missed. In that order CCSD(T), which lacks that Ti case, is off by 6%, 16%, elevenfold, eightfold and 21%. Four more cases have no calculated rate. Nearly all the rates are of silanes and germanes, and none is of Mo, W, Ru, Rh or Ir, nor of an exchange between centres, a silylation, an addition to an oxo or a transfer of O. The second reactant is a small molecule that stands for one site of a surface, and its other groups only cap the bonds that would go on into the solid. It's free in the gas, so it lacks the solid's stiffness, crowding and neighbouring sites, and a cap that bends round and binds can set a value or a trend. Each molecule is taken as a monomer, though some dimerise, as many of Al's do. No site's model was checked against a measurement on a surface. So a small difference between two sites may be chance."], "members": [{"member": "a carbosilane ring of two Si (a low-k SiOCH, as cyclo[CH2SiH2CH2SiH2]), at its Si–C: HN(CH3)2 + cyclo[CH2SiH2CH2SiH2] → CH3N(CH3)SiH2CH2SiH2CH3", "ωB97M-V": -136.3, "PW6B95-D3(BJ)": -129.6, "PBE0-D3(BJ)": -131.2, "r²SCAN-D4": -134.9}, {"member": "a chloride (silica, as SiCl(OSiH3)3), at its Si–Cl: HN(CH3)2 + SiCl(OSiH3)3 → HCl + Si(OSiH3)3(N(CH3)2)", "note": "Its own record has doubts.", "ωB97M-V": 24.6, "PW6B95-D3(BJ)": 27.2, "PBE0-D3(BJ)": 27.2, "r²SCAN-D4": 28.5}, {"member": "a fluoride (silica, as SiF(OSiH3)3), at its Si–F: HN(CH3)2 + SiF(OSiH3)3 → HF + Si(OSiH3)3(N(CH3)2)", "ωB97M-V": 77.2, "PW6B95-D3(BJ)": 80.5, "PBE0-D3(BJ)": 73.6, "r²SCAN-D4": 82.9}, {"member": "a hydride (silica, as SiH(OSiH3)3), at its Si–H: HN(CH3)2 + SiH(OSiH3)3 → H2 + Si(OSiH3)3(N(CH3)2)", "ωB97M-V": -68.4, "PW6B95-D3(BJ)": -64.3, "PBE0-D3(BJ)": -64.2, "r²SCAN-D4": -71.7}, {"member": "a hydride on nitride (silicon nitride, as SiH(NH2)3), at its Si–H: HN(CH3)2 + SiH(NH2)3 → H2 + Si(NH2)3(N(CH3)2)", "ωB97M-V": -62.5, "PW6B95-D3(BJ)": -59.5, "PBE0-D3(BJ)": -57.5, "r²SCAN-D4": -64.4}, {"member": "a lone silanol (silica, as Si(OH)(OSiH3)3), at its Si–OH: HN(CH3)2 + Si(OH)(OSiH3)3 → H2O + Si(OSiH3)3(N(CH3)2)", "ωB97M-V": 38.4, "PW6B95-D3(BJ)": 39.4, "PBE0-D3(BJ)": 35.5, "r²SCAN-D4": 42.2}, {"member": "a methoxy group (silica, as Si(OCH3)(OSiH3)3), at its C–OSi(OSiH3)3: HN(CH3)2 + Si(OCH3)(OSiH3)3 → Si(OH)(OSiH3)3 + N(CH3)3", "ωB97M-V": -39.1, "PW6B95-D3(BJ)": -35.4, "PBE0-D3(BJ)": -38.9, "r²SCAN-D4": -39.6}, {"member": "a methoxy group (silica, as Si(OCH3)(OSiH3)3), at its Si–OCH3: HN(CH3)2 + Si(OCH3)(OSiH3)3 → CH3OH + Si(OSiH3)3(N(CH3)2)", "ωB97M-V": 44.0, "PW6B95-D3(BJ)": 44.0, "PBE0-D3(BJ)": 40.4, "r²SCAN-D4": 46.9}, {"member": "a methyl (a low-k SiOCH, as Si(CH3)(OSiH3)3), at its Si–CH3: HN(CH3)2 + Si(CH3)(OSiH3)3 → CH4 + Si(OSiH3)3(N(CH3)2)", "ωB97M-V": -66.4, "PW6B95-D3(BJ)": -65.6, "PBE0-D3(BJ)": -63.1, "r²SCAN-D4": -67.5}, {"member": "a silanone, which is an Si=O (silica, as Si(O)(OSiH3)2), at its Si–O: HN(CH3)2 + Si(O)(OSiH3)2 → Si(OH)(OSiH3)2(N(CH3)2)", "ωB97M-V": -259.4, "PW6B95-D3(BJ)": -253.4, "PBE0-D3(BJ)": -261.5, "r²SCAN-D4": -254.8}, {"member": "a silazane ring of two Si (silicon nitride, as cyclo[NHSiH2NHSiH2]), at its Si–N: HN(CH3)2 + cyclo[NHSiH2NHSiH2] → CH3N(CH3)SiH2NHSiH2NH2", "note": "Its own record has doubts.", "ωB97M-V": -95.5, "PW6B95-D3(BJ)": -86.6, "PBE0-D3(BJ)": -94.8, "r²SCAN-D4": -96.4}, {"member": "a siloxane ring of four Si (silica, as cyclo[OSiH2OSiH2OSiH2OSiH2]), at its Si–O: HN(CH3)2 + cyclo[OSiH2OSiH2OSiH2OSiH2] → CH3N(CH3)SiH2OSiH2OSiH2OSiH2OH", "ωB97M-V": 29.1, "PW6B95-D3(BJ)": 34.7, "PBE0-D3(BJ)": 22.9, "r²SCAN-D4": 27.0}, {"member": "a siloxane ring of three Si (silica, as cyclo[OSiH2OSiH2OSiH2]), at its Si–O: HN(CH3)2 + cyclo[OSiH2OSiH2OSiH2] → CH3N(CH3)SiH2OSiH2OSiH2OH", "ωB97M-V": 12.8, "PW6B95-D3(BJ)": 19.0, "PBE0-D3(BJ)": 6.4, "r²SCAN-D4": 9.4}, {"member": "a siloxane ring of two Si (silica, as cyclo[OSiH2OSiH2]), at its Si–O: HN(CH3)2 + cyclo[OSiH2OSiH2] → CH3N(CH3)SiH2OSiH2OH", "note": "Its own record has doubts.", "ωB97M-V": -88.8, "PW6B95-D3(BJ)": -82.3, "PBE0-D3(BJ)": -91.0, "r²SCAN-D4": -88.6}, {"member": "an amino group (silicon nitride, as Si(NH2)4), at its Si–NH2: HN(CH3)2 + Si(NH2)4 → NH3 + Si(NH2)3(N(CH3)2)", "note": "Its own record has doubts.", "ωB97M-V": 1.8, "PW6B95-D3(BJ)": 2.0, "PBE0-D3(BJ)": 1.6, "r²SCAN-D4": 3.0}, {"member": "an amino group on oxide (silicon oxynitride, as Si(NH2)(OSiH3)3), at its Si–NH2: HN(CH3)2 + Si(NH2)(OSiH3)3 → NH3 + Si(OSiH3)3(N(CH3)2)", "note": "Its own record has doubts.", "ωB97M-V": -4.2, "PW6B95-D3(BJ)": -4.1, "PBE0-D3(BJ)": -4.4, "r²SCAN-D4": -3.3}, {"member": "an oxygen vacancy, which is an Si–Si bond (silica, as Si(OH)3(Si(OH)3)), at its Si–Si(OH)3: HN(CH3)2 + Si(OH)3(Si(OH)3) → SiH(OH)3 + Si(OH)3(N(CH3)2)", "ωB97M-V": -96.9, "PW6B95-D3(BJ)": -88.3, "PBE0-D3(BJ)": -80.7, "r²SCAN-D4": -89.3}], "agreement": {"margin": 4.0, "all methods": {"on_each_member's_sign": {"agree": 15, "disagree": 0, "too_close_to_tell": 2}, "on_each_pair's_order": {"agree": 130, "disagree": 2, "too_close_to_tell": 4}}, "PW6B95-D3(BJ) against ωB97M-V": {"on_each_member's_sign": {"agree": 16, "disagree": 0, "too_close_to_tell": 1}, "on_each_pair's_order": {"agree": 133, "disagree": 0, "too_close_to_tell": 3}, "mean_difference": 3.96, "mean_absolute_difference_as_percent_of_the_mean_size": 5.9, "mean_absolute_difference_in_changes_between_members_as_percent_of_their_mean_size": 3.7}, "PBE0-D3(BJ) against ωB97M-V": {"on_each_member's_sign": {"agree": 16, "disagree": 0, "too_close_to_tell": 1}, "on_each_pair's_order": {"agree": 130, "disagree": 2, "too_close_to_tell": 4}, "mean_difference": 0.582, "mean_absolute_difference_as_percent_of_the_mean_size": 5.6, "mean_absolute_difference_in_changes_between_members_as_percent_of_their_mean_size": 6.3}, "r²SCAN-D4 against ωB97M-V": {"on_each_member's_sign": {"agree": 15, "disagree": 0, "too_close_to_tell": 2}, "on_each_pair's_order": {"agree": 131, "disagree": 0, "too_close_to_tell": 5}, "mean_difference": 1.12, "mean_absolute_difference_as_percent_of_the_mean_size": 4.0, "mean_absolute_difference_in_changes_between_members_as_percent_of_their_mean_size": 4.1}}}, {"quantity": "the enthalpy of the fastest path's highest saddle over the free reactants at 298 K, in kJ/mol", "methods_and_checks": ["Single points in def2-TZVPD in PySCF, on ωB97X-D3(BJ) structures (or in a few cases ωB97X-V's) that the learned potential OrbMol-v2 proposed, with harmonic thermal terms. Each is one reaction of free molecules in the gas, which was listed by rule, and the pair may react faster in another way. Against measurements on small molecules, ωB97M-V missed three of our five marks. Its reaction enthalpies are off by 7 kJ/mol on average (8%) in 27 cases with no transition metal, which passed, and by 20 (24%) in 14 with one, which missed. Its 16 rates of abstraction are off threefold on average, which passed. Its 12 other rates are off twentyfold, and their changes between like cases by 106%, which missed. The worst are its only two of transition metals: Ti(NMe2)4 with NH3 is ten million times too slow, for no known reason, and Fe(CO)4 with H2, which changes spin, 20,000 times too fast. Its 20 activation energies are off by 7 kJ/mol (42%), which missed. In that order CCSD(T), which lacks that Ti case, is off by 6%, 16%, elevenfold, eightfold and 21%. Four more cases have no calculated rate. Nearly all the rates are of silanes and germanes, and none is of Mo, W, Ru, Rh or Ir, nor of an exchange between centres, a silylation, an addition to an oxo or a transfer of O. The second reactant is a small molecule that stands for one site of a surface, and its other groups only cap the bonds that would go on into the solid. It's free in the gas, so it lacks the solid's stiffness, crowding and neighbouring sites, and a cap that bends round and binds can set a value or a trend. Each molecule is taken as a monomer, though some dimerise, as many of Al's do. No site's model was checked against a measurement on a surface. So a small difference between two sites may be chance."], "members": [{"member": "a carbosilane ring of two Si (a low-k SiOCH, as cyclo[CH2SiH2CH2SiH2]), at its Si–C: HN(CH3)2 + cyclo[CH2SiH2CH2SiH2] → CH3N(CH3)SiH2CH2SiH2CH3", "ωB97M-V": 94.9, "PW6B95-D3(BJ)": 99.4, "PBE0-D3(BJ)": 89.8, "r²SCAN-D4": 90.8}, {"member": "a chloride (silica, as SiCl(OSiH3)3), at its Si–Cl: HN(CH3)2 + SiCl(OSiH3)3 → HCl + Si(OSiH3)3(N(CH3)2)", "note": "Its own record has doubts.", "ωB97M-V": -1.6, "PW6B95-D3(BJ)": -1.0, "PBE0-D3(BJ)": -1.1, "r²SCAN-D4": 0.5}, {"member": "a fluoride (silica, as SiF(OSiH3)3), at its Si–F: HN(CH3)2 + SiF(OSiH3)3 → HF + Si(OSiH3)3(N(CH3)2)", "ωB97M-V": 51.1, "PW6B95-D3(BJ)": 57.3, "PBE0-D3(BJ)": 51.6, "r²SCAN-D4": 50.1}, {"member": "a hydride (silica, as SiH(OSiH3)3), at its Si–H: HN(CH3)2 + SiH(OSiH3)3 → H2 + Si(OSiH3)3(N(CH3)2)", "ωB97M-V": 101.1, "PW6B95-D3(BJ)": 103.5, "PBE0-D3(BJ)": 90.6, "r²SCAN-D4": 92.0}, {"member": "a hydride on nitride (silicon nitride, as SiH(NH2)3), at its Si–H: HN(CH3)2 + SiH(NH2)3 → H2 + Si(NH2)3(N(CH3)2)", "ωB97M-V": 104.4, "PW6B95-D3(BJ)": 108.6, "PBE0-D3(BJ)": 95.4, "r²SCAN-D4": 92.8}, {"member": "a lone silanol (silica, as Si(OH)(OSiH3)3), at its Si–OH: HN(CH3)2 + Si(OH)(OSiH3)3 → H2O + Si(OSiH3)3(N(CH3)2)", "note": "The highest saddle is also held by another of the model's groups (O–Si 2.00 Å, order 0.52). Unless that is a neighbouring group of the site itself, a surface may not offer it, so the saddle may lie too low.", "ωB97M-V": 85.1, "PW6B95-D3(BJ)": 86.5, "PBE0-D3(BJ)": 85.5, "r²SCAN-D4": 87.3}, {"member": "a methoxy group (silica, as Si(OCH3)(OSiH3)3), at its C–OSi(OSiH3)3: HN(CH3)2 + Si(OCH3)(OSiH3)3 → Si(OH)(OSiH3)3 + N(CH3)3", "ωB97M-V": 251.1, "PW6B95-D3(BJ)": 249.3, "PBE0-D3(BJ)": 246.2, "r²SCAN-D4": 224.1}, {"member": "a methoxy group (silica, as Si(OCH3)(OSiH3)3), at its Si–OCH3: HN(CH3)2 + Si(OCH3)(OSiH3)3 → CH3OH + Si(OSiH3)3(N(CH3)2)", "note": "The highest saddle is also held by another of the model's groups (O–Si 1.94 Å, order 0.50). Unless that is a neighbouring group of the site itself, a surface may not offer it, so the saddle may lie too low.", "ωB97M-V": 79.6, "PW6B95-D3(BJ)": 80.0, "PBE0-D3(BJ)": 81.0, "r²SCAN-D4": 82.8}, {"member": "a methyl (a low-k SiOCH, as Si(CH3)(OSiH3)3), at its Si–CH3: HN(CH3)2 + Si(CH3)(OSiH3)3 → CH4 + Si(OSiH3)3(N(CH3)2)", "ωB97M-V": 169.0, "PW6B95-D3(BJ)": 172.9, "PBE0-D3(BJ)": 163.0, "r²SCAN-D4": 159.1}, {"member": "a silanone, which is an Si=O (silica, as Si(O)(OSiH3)2), at its Si–O: HN(CH3)2 + Si(O)(OSiH3)2 → Si(OH)(OSiH3)2(N(CH3)2)", "note": "Its path has no saddle, so no barrier was found beyond the reaction's own enthalpy."}, {"member": "a silazane ring of two Si (silicon nitride, as cyclo[NHSiH2NHSiH2]), at its Si–N: HN(CH3)2 + cyclo[NHSiH2NHSiH2] → CH3N(CH3)SiH2NHSiH2NH2", "note": "Its own record has doubts.", "ωB97M-V": 33.2, "PW6B95-D3(BJ)": 39.0, "PBE0-D3(BJ)": 23.7, "r²SCAN-D4": 21.2}, {"member": "a siloxane ring of four Si (silica, as cyclo[OSiH2OSiH2OSiH2OSiH2]), at its Si–O: HN(CH3)2 + cyclo[OSiH2OSiH2OSiH2OSiH2] → CH3N(CH3)SiH2OSiH2OSiH2OSiH2OH", "ωB97M-V": 80.9, "PW6B95-D3(BJ)": 83.9, "PBE0-D3(BJ)": 77.2, "r²SCAN-D4": 77.5}, {"member": "a siloxane ring of three Si (silica, as cyclo[OSiH2OSiH2OSiH2]), at its Si–O: HN(CH3)2 + cyclo[OSiH2OSiH2OSiH2] → CH3N(CH3)SiH2OSiH2OSiH2OH", "ωB97M-V": 79.9, "PW6B95-D3(BJ)": 85.6, "PBE0-D3(BJ)": 73.5, "r²SCAN-D4": 73.3}, {"member": "a siloxane ring of two Si (silica, as cyclo[OSiH2OSiH2]), at its Si–O: HN(CH3)2 + cyclo[OSiH2OSiH2] → CH3N(CH3)SiH2OSiH2OH", "note": "Its own record has doubts.", "ωB97M-V": 3.9, "PW6B95-D3(BJ)": 8.9, "PBE0-D3(BJ)": -1.2, "r²SCAN-D4": -2.3}, {"member": "an amino group (silicon nitride, as Si(NH2)4), at its Si–NH2: HN(CH3)2 + Si(NH2)4 → NH3 + Si(NH2)3(N(CH3)2)", "note": "Its own record has doubts.", "ωB97M-V": 101.4, "PW6B95-D3(BJ)": 103.3, "PBE0-D3(BJ)": 90.8, "r²SCAN-D4": 90.1}, {"member": "an amino group on oxide (silicon oxynitride, as Si(NH2)(OSiH3)3), at its Si–NH2: HN(CH3)2 + Si(NH2)(OSiH3)3 → NH3 + Si(OSiH3)3(N(CH3)2)", "note": "Its own record has doubts.", "ωB97M-V": 87.3, "PW6B95-D3(BJ)": 86.0, "PBE0-D3(BJ)": 76.7, "r²SCAN-D4": 77.5}, {"member": "an oxygen vacancy, which is an Si–Si bond (silica, as Si(OH)3(Si(OH)3)), at its Si–Si(OH)3: HN(CH3)2 + Si(OH)3(Si(OH)3) → SiH(OH)3 + Si(OH)3(N(CH3)2)", "ωB97M-V": 45.9, "PW6B95-D3(BJ)": 54.5, "PBE0-D3(BJ)": 51.4, "r²SCAN-D4": 52.9}], "agreement": {"margin": 4.0, "all methods": {"on_each_member's_sign": {"agree": 14, "disagree": 0, "too_close_to_tell": 2}, "on_each_pair's_order": {"agree": 101, "disagree": 2, "too_close_to_tell": 17}}, "PW6B95-D3(BJ) against ωB97M-V": {"on_each_member's_sign": {"agree": 14, "disagree": 0, "too_close_to_tell": 2}, "on_each_pair's_order": {"agree": 107, "disagree": 0, "too_close_to_tell": 13}, "mean_difference": 3.16, "mean_absolute_difference_as_percent_of_the_mean_size": 4.1, "mean_absolute_difference_in_changes_between_members_as_percent_of_their_mean_size": 5.3}, "PBE0-D3(BJ) against ωB97M-V": {"on_each_member's_sign": {"agree": 14, "disagree": 0, "too_close_to_tell": 2}, "on_each_pair's_order": {"agree": 106, "disagree": 1, "too_close_to_tell": 13}, "mean_difference": -4.57, "mean_absolute_difference_as_percent_of_the_mean_size": 6.5, "mean_absolute_difference_in_changes_between_members_as_percent_of_their_mean_size": 9.0}, "r²SCAN-D4 against ωB97M-V": {"on_each_member's_sign": {"agree": 14, "disagree": 0, "too_close_to_tell": 2}, "on_each_pair's_order": {"agree": 104, "disagree": 1, "too_close_to_tell": 15}, "mean_difference": -6.09, "mean_absolute_difference_as_percent_of_the_mean_size": 9.2, "mean_absolute_difference_in_changes_between_members_as_percent_of_their_mean_size": 14.2}}}]}